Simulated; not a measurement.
{"property": "structure and energy of a dislocation's core", "host": "Ge", "host_structure": "diamond-cubic", "dislocation": "30° Shockley partial", "burgers_vector": "1/6⟨112⟩, 2.32 Å long", "line": "⟨110⟩", "glide_plane": "{111}", "form": "another bonding, which relaxed from the start 'shuffle set, without the glide set's core column'", "series": "The 30° Shockley partial by host and by form, and the dislocations of Ge.", "cell": "A periodic cell of 284 atoms, 8.0 Å long along the line, has two straight dislocations of opposite sign, joined by a ribbon of intrinsic stacking fault. Each lies 18 Å from the nearest other, and the cell was strained to cancel its mean stress, except along the line.", "method": "Plane-wave PAW DFT, at 0 K, with no vibrations or spin–orbit coupling. Every run has a cutoff of 330 eV (the middle of its fade, and below the program's default for many elements), with the DFT code's larger frozen core for Ge, and Gaussian smearing of 0.01 eV. r²SCAN relaxed the structures, at its own lattice. The values in HSE06 and a dielectric-dependent r²SCAN hybrid (5.6% exact exchange, which is 1/ε∞ in r²SCAN) are single points on those. Each supercell's energy follows the DFT code's search for lower electronic states, magnetic ones included. Forces are under 0.005 eV/Å on a 1×1×2 k-mesh that is shifted by a quarter step. The final energies and bands are on Γ-centred meshes, of 1×1×6 in r²SCAN, and 1×1×4 in HSE06 and the dielectric-dependent r²SCAN hybrid.", "search": "Classical potentials, fitted to other crystals of this sort or to this one, relaxed 693 starts from elasticity, some after heating. DFT relaxed 3 of their low or well-known forms. The learned potential PET-MAD then relaxed 320 random leaps from the lowest, and DFT relaxed 1 of its other forms. Only neutral cells of this period were tried.", "definition": "Energies are for each Å of one dislocation, as the mean of the two. The excess is over the same atoms in the perfect crystal, and depends on this cell. The core's energy is that less the array's anisotropic elastic energy and the fault's, such that a lone dipole of width d along x has 2 E_core + 2 K ln(d/b) + γd. So it depends on the choice of b as the core's radius. The excess volume is the cell's over the crystal's for the same atoms, at the crystal's length along the line. Forms are compared by the core's energy, with r²SCAN's elastic and fault energies in every method.", "known_errors": "This kind of calculation missed its check against measurements. Only 4 of 11 HSE06 level depths were within a factor of 1.5 (median error 61%), and those of partials in CdTe, ZnSe and GaN, which charge each other in these cells, were 680–850% too deep. r²SCAN matched 9 of 11 imaged forms, no better than guessing, missing AlN's edge and GaN's mixed core. Two spacings in CdTe were 1% and 11% too wide. Energies and bond lengths are unchecked. For the lowest forms of 12 partials and Lomer dislocations, a cell with 1.8 times the atoms changed the core's energy by 0.005 eV/Å (2%) on average, and the array's HSE06 gap by 0.05 eV (5%). Split and metallic cores can change several times as much. In 19 random cases, twice as many leaps from another seed found a lower form twice, by up to 0.015 eV/Å (4%), and once missed the first search's, by 0.07 eV/Å (12%). In 58 tests of r²SCAN, PBEsol and RPBE on small cells, these settings gave forces within 0.5% of those at 600 eV with the default cores.", "doubts": ["Some of these results are doubtful; see the notes after them."], "excess_energy_eV_per_ang": {"r²SCAN": 0.732, "HSE06": 0.769, "dielectric-dependent r²SCAN hybrid": 0.762}, "agreement": "They span 0.037 eV/Å, or 5% of their mean size.", "in_r²SCAN": {"core_energy_eV_per_ang": 0.418, "elastic_energy_eV_per_ang": 0.259, "prefactor_K_eV_per_ang": 0.15, "fault_energy_mJ_per_m2": 76, "excess_volume_ang3_per_ang": 1.3, "crystal": {"lattice_ang": {"a": 5.678}, "stiffness_GPa": {"C11": 126, "C12": 44, "C44": 67}}}, "forms": {"energy_over_r²SCAN's_lowest_form_eV_per_ang": {"glide set, with its core atoms paired along the line": {"r²SCAN": 0.0, "HSE06": 0.0, "dielectric-dependent r²SCAN hybrid": 0.0}, "another bonding, which relaxed from the start 'shuffle set, without the glide set's core column'": {"r²SCAN": 0.339, "HSE06": 0.38, "dielectric-dependent r²SCAN hybrid": 0.359}}, "agreement": "No method puts another form more than 0.005 eV/Å below r²SCAN's lowest.", "caution": "Some of these results are doubtful; see the notes after them.", "starts_that_gave_no_form_of_their_own": {"glide set, unreconstructed": "It became like the form: glide set, with its core atoms paired along the line."}, "notes_on_the_results": {"caution": ["The forms' two cores ended from 19 to 23 Å apart along x. The elastic term makes up for that only roughly: one 60° core of Si differed by 0.06 eV/Å (18%) between 17 and 21 Å."]}}, "Kohn_Sham_levels": {"about": "In eV above the perfect crystal's valence edge, as the potential at the atoms farthest from the cores places it, and at the mesh's k-points. They include the shifts from the array's strain and its fault. Where has_gap is false, bands overlap or are partly filled. bands has up to four filled and four empty ones that reach into the gap (in a magnetic cell each is one spin's), each as its lowest and highest level, its filling, and at its end nearest mid-gap its shares within 2.3 bonds of each core (where an even spread gives 0.12).", "r²SCAN": {"crystal's_gap": 0.34, "highest_filled_level": -0.02, "lowest_empty_level": 0.03, "has_gap": true, "sum_of_the_moments'_sizes_muB": 0.88}, "HSE06": {"crystal's_gap": 0.77, "highest_filled_level": 0.07, "lowest_empty_level": 0.1, "has_gap": true, "sum_of_the_moments'_sizes_muB": 1.66, "bands": [[-0.15, 0.07, 1.0, 0.13, 0.13], [-0.15, 0.07, 1.0, 0.13, 0.13], [0.1, 0.35, 0.0, 0.29, 0.29], [0.1, 0.35, 0.0, 0.29, 0.29], [0.32, 0.49, 0.0, 0.38, 0.37], [0.33, 0.49, 0.0, 0.37, 0.38]]}, "dielectric-dependent r²SCAN hybrid": {"crystal's_gap": 0.59, "highest_filled_level": 0.01, "lowest_empty_level": 0.13, "has_gap": true, "sum_of_the_moments'_sizes_muB": 1.16}}, "structure_in_r²SCAN": {"about": "z is along the line, and y normal to {111}. The atoms nearest to a core are given as element, x, y and z in Å from its middle, and Löwdin charge in e (less the cell's mean). Atoms count as bonded within 1.2 times the crystal's bond.", "cell_ang": [[21.21, -19.53, 1.09], [20.37, 19.53, -1.2], [0.0, 0.0, 8.03]], "one of the two cores": {"period_ang": 4.02, "in_8.03_ang_of_line": {"rings_of_3_4_5_or_7_atoms": {"5": 4}, "atoms_without_their_four_usual_neighbours": {"Ge bonded to 3 Ge": 2}}, "shortest_and_longest_bonds_ang": {"Ge–Ge": [2.41, 2.7]}, "least_and_greatest_bond_angle_deg": [90, 143], "least_and_greatest_Voronoi_volume_percent_over_the_crystal's": [-3.6, 17.7], "atoms": ["Ge -1.34 -0.75 2.14 -0.11", "Ge -1.34 -0.75 6.16 -0.10", "Ge 0.71 1.80 1.39 0.01", "Ge 0.71 1.80 5.41 0.01", "Ge 2.20 -0.44 1.13 0.02", "Ge 2.20 -0.44 5.15 0.02", "Ge -2.66 -0.18 4.12 -0.01", "Ge -2.66 -0.18 0.10 -0.01", "Ge -0.43 2.78 7.47 0.02", "Ge -0.43 2.78 3.46 0.02", "Ge -1.40 -3.21 2.42 0.01", "Ge -1.40 -3.21 6.43 0.01", "Ge 3.59 0.05 3.15 -0.02", "Ge 3.59 0.05 7.17 -0.02", "Ge -2.81 2.23 3.79 -0.01", "Ge -2.81 2.23 7.81 -0.01", "Ge 2.03 -3.03 4.81 0.02", "Ge 2.03 -3.03 0.79 0.02", "Ge -0.23 -4.05 4.48 0.00", "Ge -0.23 -4.05 0.46 0.00", "Ge 2.78 3.20 1.31 -0.01", "Ge 2.78 3.20 5.32 -0.01", "Ge 3.94 2.46 7.31 -0.02", "Ge 3.94 2.46 3.29 -0.02"]}}, "notes_on_the_results": {"doubts": ["In r²SCAN this cell has little or no gap, so its energy and structure may depend on the few k-points along the line, and a hybrid's gap or moments there can be false.", "The DFT code warned of gap_may_close in the dielectric-dependent r²SCAN hybrid."]}, "run_times": ["r²SCAN relaxations of a clean dipole's atoms and cell, in the DFT code, 3 runs (284 to 288 atoms): 412 to 1,394 s each on 16 vCPUs (AMD EPYC).", "r²SCAN band edges of a clean dipole, in the DFT code, 2 runs (284 atoms): 79 to 153 s each on 16 vCPUs (AMD EPYC).", "r²SCAN band edges of a clean dipole, in the DFT code (284 atoms): 61 s on one H200.", "r²SCAN single point of a clean dipole, with a search for lower electronic states, in the DFT code (284 atoms): 814 s on 16 vCPUs (AMD EPYC).", "HSE06 single point of a clean dipole, with a search for lower electronic states, in the DFT code (284 atoms): 41 s on one H200.", "dielectric-dependent r²SCAN hybrid single point of a clean dipole, with a search for lower electronic states, in the DFT code (284 atoms): 38 s on one H200.", "r²SCAN relaxations of the stacking fault alone, in the DFT code (12 atoms): 42 s on 8 vCPUs (AMD EPYC).", "a search for other forms of the cores, with the learned potential PET-MAD, 2 runs (284 to 288 atoms): 335 to 421 s each on 16 vCPUs (AMD EPYC, Intel Xeon).", "r²SCAN single point of the perfect supercell, with a search for lower electronic states, in the DFT code (288 atoms): 203 s on 16 vCPUs (AMD EPYC).", "HSE06 single point of the perfect supercell, with a search for lower electronic states, in the DFT code (288 atoms): 20 s on one H100.", "dielectric-dependent r²SCAN hybrid single point of the perfect supercell, with a search for lower electronic states, in the DFT code (288 atoms): 26 s on one H100."]}